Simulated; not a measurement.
{"reaction": "NbCl5 + GeH4 → NbHCl4 + GeH3Cl", "what": "Exchange of ligands in the gas: Cl on Nb changes places with H on the Ge of GeH4.", "about": "One reaction of two uncharged molecules in the gas. The first is a precursor for atomic layer or chemical vapour deposition, a fragment of one or the product of its earlier exchanges, and the other a co-reactant, etchant, by-product or radical that it may meet. Such reactions run where doses overlap, and are only analogues of those on a surface. The reaction was listed by rule, so the same pair may react faster in another way, and its molecules may never have been made. Each is taken as a monomer, though some, such as BH3 and many of Al's, dimerise. Formulas show which atoms are joined, and no multiple bonds.", "method": {"program": "PySCF 2.15.1, in Gaussian basis sets with density fitting. Elements beyond Kr have scalar-relativistic core potentials, and lighter ones no relativity.", "search": "The learned potential OrbMol-v2 searched each molecule's shapes, conformers and spins. It sought the path from random guesses with the bonds half made, and by drawing the free molecules together, and followed each saddle down on both sides. Isomers of one complex are taken to interconvert freely.", "structures": "The lowest few forms of each molecule and the lowest path's saddles were relaxed in ωB97X-D3(BJ), in def2-TZVP with def2-SVP on C and H. So were that path's intermediates, and the reactants' complex and the deepest one where the potential binds them by over 34 kJ/mol, in one whole spin. That functional also gave the harmonic vibrations (by finite differences), the dipoles, the Mayer bond orders and the Hirshfeld charges, whose free atoms are spherical, spin-restricted Hartree–Fock ones.", "energies": "Single points on those structures in def2-TZVPD, with no counterpoise correction. ωB97M-V is the main method, and each molecule has the spin that is lowest in it. Open shells are unrestricted, and so is a singlet saddle, pair's complex or molecule with a partly filled d shell, where ωB97X-D3(BJ) finds that lower. Those states were tested for stability only in that functional, from which the others start. The d⁰ molecules of Cr, Ru and Os were tested too, unless a doubt says otherwise, but are taken as open shells only where all four functionals prefer that by 8 kJ/mol or more, since exact exchange favours it. Other singlet molecules are restricted and untested. r²SCAN has no exact exchange, and usually puts barriers too low. Spin–orbit coupling is left out, but for the levels of free O, OH and halogen atoms, which are from separate first-order PBE0 runs in our DFT code.", "CCSD(T)": "On restricted Hartree–Fock orbitals with a frozen core, in def2-TZVPP, plus MP2's change on going to def2-QZVPP. It isn't extrapolated to a complete basis. Transition metals' outer s and p shells, and the d shells of Ga to Br and In to I, are correlated in these valence bases with no counterpoise correction, which overbinds their saddles and complexes (by up to 26 kJ/mol, or 39%, in a few tests in MP2).", "thermal_terms": "Ideal gases at 1 bar, of rigid rotors with unscaled harmonic vibrations, each in one conformer. The entropy of modes under about 100 cm⁻¹ is damped by Grimme's formula. All the methods share these terms.", "rates": "Transition-state theory from the free reactants over each saddle, with Eckart's tunnelling. That is in series with their meeting, as hard spheres 5 Å across, and with the products' parting, by detailed balance with such a meeting (or for a single product, with its falling apart at kT/h). They're forward rates, in the limit of high pressure, with any complex in a steady state. An error of 10 kJ/mol changes one eightfold at 300 °C. The shared entropies' error can be tenfold too, and isn't in the spread."}, "known_errors": ["Against measurements on small molecules, ωB97M-V missed three of our five marks. Its reaction enthalpies are off by 7 kJ/mol on average (8%) in 27 cases with no transition metal, which passed, and by 20 (24%) in 14 with one, which missed. Its 16 rates of abstraction are off threefold on average, which passed. Its 12 other rates are off twentyfold, and their changes between like cases by 106%, which missed. The worst are its only two of transition metals: Ti(NMe2)4 with NH3 is ten million times too slow, for no known reason, and Fe(CO)4 with H2, which changes spin, 20,000 times too fast. Its 20 activation energies are off by 7 kJ/mol (42%), which missed. In that order CCSD(T), which lacks that Ti case, is off by 6%, 16%, elevenfold, eightfold and 21%. Four more cases have no calculated rate. Nearly all the rates are of silanes and germanes, and none is of Mo, W, Ru, Rh or Ir, nor of an exchange between centres, a silylation, an addition to an oxo or a transfer of O.", "In 47 random cases with a rate, most of them small, a separate search from other random starts gave one over ten times higher in 1 (2%), by 300,000 times, and over ten times lower in 2.", "DFT refines only the potential's lowest saddle for a stage, unless that fails. "], "molecules": {"NbCl5": {"spin": "singlet", "reacting_bonds": ["Nb–Cl 2.30 Å, order 1.13"], "charges_e": ["Nb +0.74"], "dipole_D": 0.02, "symmetry_number": 6}, "GeH4": {"spin": "singlet", "reacting_bonds": ["Ge–H 1.53 Å, order 0.96"], "charges_e": ["Ge +0.24"], "dipole_D": 0.0, "symmetry_number": 12}, "NbHCl4": {"spin": "singlet", "reacting_bonds": ["Nb–H 1.70 Å, order 0.95"], "charges_e": ["Nb +0.70"], "dipole_D": 0.23, "symmetry_number": 2}, "GeH3Cl": {"spin": "singlet", "reacting_bonds": ["Ge–Cl 2.15 Å, order 1.01"], "charges_e": ["Ge +0.33"], "dipole_D": 2.04, "symmetry_number": 3}}, "reaction_enthalpy_at_298_K_kJ_mol": {"ωB97M-V": 28.1, "PW6B95-D3(BJ)": 38.7, "PBE0-D3(BJ)": 36.8, "r²SCAN-D4": 48.6, "CCSD(T)": 38.0, "range": "20.5 kJ/mol, 54% of their mean size", "signs": "agree"}, "of_which_zero_point_kJ_mol": 3.5, "reaction_entropy_at_298_K_J_mol_K": 28.6, "ωB97M-V_reaction_free_energy_at_1_bar_kJ_mol": {"100 °C": 17.2, "200 °C": 14.0, "300 °C": 10.8, "400 °C": 7.6}, "paths": [{"whole_spin": "singlet", "tries": 192, "path": "The lowest found. A lower one may exist.", "stages": [{"saddle_between": "the reactants' complex and the products' complex, by descents in DFT", "imaginary_mode_cm-1": "255i", "enthalpy_over_the_free_reactants_at_298_K_kJ_mol": {"ωB97M-V": 83.4, "PW6B95-D3(BJ)": 80.1, "PBE0-D3(BJ)": 79.7, "r²SCAN-D4": 88.8, "CCSD(T)": 86.2, "range": "9.1 kJ/mol, 11% of their mean size", "signs": "agree"}, "of_which_zero_point_kJ_mol": 6.2, "entropy_at_298_K_J_mol_K": -137.6, "parting": ["Nb–Cl 2.55 Å, order 0.64", "Ge–H 1.81 Å, order 0.30"], "forming": ["Nb–H 1.80 Å, order 0.60", "Ge–Cl 2.46 Å, order 0.49"], "other_bonds_between_the_two": ["Nb–Ge 3.28 Å, order 0.20"], "charge_on_the_first_reactants_atoms_e": -0.08, "structure_Å": "Nb 0.00 0.00 0.00; Cl -2.17 0.14 1.33; Cl 1.79 -0.29 -1.34; Cl 0.10 -2.20 0.70; Cl 0.81 1.08 1.82; Cl -0.78 1.74 -1.26; Ge -2.89 -1.50 -0.35; H -3.80 -0.53 -1.10; H -2.33 -2.61 -1.26; H -1.36 -0.72 -0.93; H -3.54 -2.22 0.84"}]}], "rates": {"°C": [100, 200, 300, 400], "log10_rate_constant_cm3_per_molecule_and_s": {"ωB97M-V": [-25.3, -22.7, -21.0, -19.7], "PW6B95-D3(BJ)": [-24.8, -22.3, -20.7, -19.5], "PBE0-D3(BJ)": [-24.8, -22.3, -20.6, -19.4], "r²SCAN-D4": [-26.1, -23.3, -21.5, -20.1], "CCSD(T)": [-25.7, -23.0, -21.2, -19.9], "range": [1.3, 1.0, 0.9, 0.7]}, "ωB97M-V_log10_chance_per_collision": [-15.8, -13.2, -11.5, -10.3], "ωB97M-V_limited_at_300_°C_by": "a saddle", "ωB97M-V_tunnelling_factor_at_the_highest_saddle": [1.0, 1.0, 1.0, 1.0]}, "run_times": ["search over shapes, conformers and spins, with the learned potential OrbMol-v2, 4 runs (5 to 6 atoms): 10 to 20 s each on 4 vCPUs (AMD EPYC, Intel Xeon).", "ωB97X-D3(BJ) relaxations and vibrations, and single points in four functionals, in PySCF, 2 runs (6 atoms): 277 to 462 s each on 8 vCPUs (AMD EPYC).", "ωB97X-D3(BJ) relaxations and vibrations, and single points in four functionals, in PySCF, 2 runs (5 atoms): 24 to 82 s each on 4 vCPUs (AMD EPYC).", "search for a reaction's path, with the learned potential OrbMol-v2, 2 runs (11 atoms): 240 to 486 s each on 16 vCPUs (AMD EPYC).", "ωB97X-D3(BJ) saddle search and vibrations, and single points in four functionals, in PySCF (11 atoms): 3,038 s on 16 vCPUs (AMD EPYC).", "CCSD(T) in a triple-zeta basis, and MP2 in that and a quadruple-zeta one, in PySCF (11 atoms): 2,583 s on 32 vCPUs (AMD EPYC).", "CCSD(T) in a triple-zeta basis, and MP2 in that and a quadruple-zeta one, in PySCF (6 atoms): 583 s on 16 vCPUs (AMD EPYC).", "CCSD(T) in a triple-zeta basis, and MP2 in that and a quadruple-zeta one, in PySCF, 2 runs (5 atoms): 41 to 44 s each on 4 vCPUs (AMD EPYC).", "CCSD(T) in a triple-zeta basis, and MP2 in that and a quadruple-zeta one, in PySCF (6 atoms): 419 s on 8 vCPUs (Intel Xeon)."]}